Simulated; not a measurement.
{"reaction": "IrCl(CO)3 + H2 → IrH2Cl(CO)3", "what": "Oxidative addition in the gas: the metal inserts into the H–H bond of H2.", "about": "One reaction of two uncharged molecules in the gas. The first is a precursor for atomic layer or chemical vapour deposition, a fragment of one or the product of its earlier exchanges, and the other a co-reactant, etchant, by-product or radical that it may meet. Such reactions run where doses overlap, and are only analogues of those on a surface. The reaction was listed by rule, so the same pair may react faster in another way, and its molecules may never have been made. Each is taken as a monomer, though some, such as BH3 and many of Al's, dimerise. Formulas show which atoms are joined, and no multiple bonds.", "method": {"program": "PySCF 2.15.1, in Gaussian basis sets with density fitting. Elements beyond Kr have scalar-relativistic core potentials, and lighter ones no relativity.", "search": "The learned potential OrbMol-v2 searched each molecule's shapes, conformers and spins. It sought the path from random guesses with the bonds half made, and by drawing the free molecules together, and followed each saddle down on both sides. Isomers of one complex are taken to interconvert freely.", "structures": "The lowest few forms of each molecule and the lowest path's saddles were relaxed in ωB97X-D3(BJ), in def2-TZVP with def2-SVP on C and H. So were that path's intermediates, and the reactants' complex and the deepest one where the potential binds them by over 34 kJ/mol, in one whole spin. That functional also gave the harmonic vibrations (by finite differences), the dipoles, the Mayer bond orders and the Hirshfeld charges, whose free atoms are spherical, spin-restricted Hartree–Fock ones.", "energies": "Single points on those structures in def2-TZVPD, with no counterpoise correction. ωB97M-V is the main method, and each molecule has the spin that is lowest in it. Open shells are unrestricted, and so is a singlet saddle, pair's complex or molecule with a partly filled d shell, where ωB97X-D3(BJ) finds that lower. Those states were tested for stability only in that functional, from which the others start. The d⁰ molecules of Cr, Ru and Os were tested too, unless a doubt says otherwise, but are taken as open shells only where all four functionals prefer that by 8 kJ/mol or more, since exact exchange favours it. Other singlet molecules are restricted and untested. r²SCAN has no exact exchange, and usually puts barriers too low. Spin–orbit coupling is left out, but for the levels of free O, OH and halogen atoms, which are from separate first-order PBE0 runs in our DFT code.", "CCSD(T)": "On restricted Hartree–Fock orbitals with a frozen core, in def2-TZVPP, plus MP2's change on going to def2-QZVPP. It isn't extrapolated to a complete basis. Transition metals' outer s and p shells, and the d shells of Ga to Br and In to I, are correlated in these valence bases with no counterpoise correction, which overbinds their saddles and complexes (by up to 26 kJ/mol, or 39%, in a few tests in MP2).", "thermal_terms": "Ideal gases at 1 bar, of rigid rotors with unscaled harmonic vibrations, each in one conformer. The entropy of modes under about 100 cm⁻¹ is damped by Grimme's formula. All the methods share these terms.", "rates": "Transition-state theory from the free reactants over each saddle, with Eckart's tunnelling. That is in series with their meeting, as hard spheres 5 Å across, and with the products' parting, by detailed balance with such a meeting (or for a single product, with its falling apart at kT/h). They're forward rates, in the limit of high pressure, with any complex in a steady state. An error of 10 kJ/mol changes one eightfold at 300 °C. The shared entropies' error can be tenfold too, and isn't in the spread."}, "known_errors": ["Against measurements on small molecules, ωB97M-V missed three of our five marks. Its reaction enthalpies are off by 7 kJ/mol on average (8%) in 27 cases with no transition metal, which passed, and by 20 (24%) in 14 with one, which missed. Its 16 rates of abstraction are off threefold on average, which passed. Its 12 other rates are off twentyfold, and their changes between like cases by 106%, which missed. The worst are its only two of transition metals: Ti(NMe2)4 with NH3 is ten million times too slow, for no known reason, and Fe(CO)4 with H2, which changes spin, 20,000 times too fast. Its 20 activation energies are off by 7 kJ/mol (42%), which missed. In that order CCSD(T), which lacks that Ti case, is off by 6%, 16%, elevenfold, eightfold and 21%. Four more cases have no calculated rate. Nearly all the rates are of silanes and germanes, and none is of Mo, W, Ru, Rh or Ir, nor of an exchange between centres, a silylation, an addition to an oxo or a transfer of O.", "In 47 random cases with a rate, most of them small, a separate search from other random starts gave one over ten times higher in 1 (2%), by 300,000 times, and over ten times lower in 2.", "DFT refines only the potential's lowest saddle for a stage, unless that fails. "], "molecules": {"IrCl(CO)3": {"spin": "singlet", "charges_e": ["Ir -0.00"], "dipole_D": 2.78, "symmetry_number": 2}, "H2": {"spin": "singlet", "reacting_bonds": ["H–H 0.76 Å, order 1.00"], "dipole_D": 0.0, "symmetry_number": 2}, "IrH2Cl(CO)3": {"spin": "singlet", "reacting_bonds": ["Ir–H 1.60 Å, order 0.80", "Ir–H 1.61 Å, order 0.78"], "charges_e": ["Ir +0.06"], "dipole_D": 4.13, "symmetry_number": 1}}, "the_parted_bond_in_the_product": "H–H 2.19 Å, order 0.00", "reaction_enthalpy_at_298_K_kJ_mol": {"ωB97M-V": -36.9, "PW6B95-D3(BJ)": -13.1, "PBE0-D3(BJ)": -27.2, "r²SCAN-D4": -22.9, "CCSD(T)": -27.0, "range": "23.8 kJ/mol, 94% of their mean size", "signs": "agree"}, "of_which_zero_point_kJ_mol": 18.5, "reaction_entropy_at_298_K_J_mol_K": -116.8, "ωB97M-V_reaction_free_energy_at_1_bar_kJ_mol": {"100 °C": 6.9, "200 °C": 19.2, "300 °C": 31.7, "400 °C": 44.2}, "paths": [{"whole_spin": "singlet", "tries": 192, "path": "The lowest found. A lower one may exist.", "stages": [{"saddle_between": "the reactants' complex and the product, by descents in DFT", "imaginary_mode_cm-1": "217i", "enthalpy_over_the_free_reactants_at_298_K_kJ_mol": {"ωB97M-V": 41.2, "PW6B95-D3(BJ)": 58.7, "PBE0-D3(BJ)": 41.6, "r²SCAN-D4": 43.6, "CCSD(T)": 49.6, "range": "17.5 kJ/mol, 37% of their mean size", "signs": "agree"}, "of_which_zero_point_kJ_mol": 10.6, "entropy_at_298_K_J_mol_K": -119.8, "parting": ["H–H 0.93 Å, order 0.59"], "forming": ["Ir–H 1.76 Å, order 0.36", "Ir–H 1.76 Å, order 0.36"], "charge_on_the_first_reactants_atoms_e": -0.07, "structure_Å": "Ir 0.00 0.00 0.00; C -1.89 -0.54 -0.02; O -2.98 -0.85 0.03; C 1.42 -1.08 0.81; O 2.22 -1.70 1.33; C 0.34 -0.59 -1.76; O 0.55 -0.95 -2.82; Cl -0.43 0.77 2.21; H -0.08 1.69 -0.48; H 0.80 1.55 -0.26"}]}], "rates": {"°C": [100, 200, 300, 400], "log10_rate_constant_cm3_per_molecule_and_s": {"ωB97M-V": [-18.4, -17.0, -16.1, -15.4], "PW6B95-D3(BJ)": [-20.8, -18.9, -17.7, -16.8], "PBE0-D3(BJ)": [-18.5, -17.0, -16.1, -15.4], "r²SCAN-D4": [-18.7, -17.3, -16.3, -15.6], "CCSD(T)": [-19.6, -17.9, -16.8, -16.1], "range": [2.4, 1.9, 1.6, 1.4]}, "ωB97M-V_log10_chance_per_collision": [-9.6, -8.2, -7.4, -6.7], "ωB97M-V_limited_at_300_°C_by": "a saddle", "ωB97M-V_tunnelling_factor_at_the_highest_saddle": [1.0, 1.0, 1.0, 1.0]}, "doubts": ["A single product has to lose its energy in collisions, so at a reactor's low pressure the rate can be far lower, or the product may fall apart in another way."], "run_times": ["search over shapes, conformers and spins, with the learned potential OrbMol-v2, 3 runs (2 to 10 atoms): 12 to 32 s each on 4 vCPUs (AMD EPYC, Intel Xeon).", "ωB97X-D3(BJ) relaxations and vibrations, and single points in four functionals, in PySCF (8 atoms): 3,676 s on 16 vCPUs (Intel Xeon).", "ωB97X-D3(BJ) relaxations and vibrations, and single points in four functionals, in PySCF (2 atoms): 8 s on 4 vCPUs (AMD EPYC).", "ωB97X-D3(BJ) relaxations and vibrations, and single points in four functionals, in PySCF (10 atoms): 1,320 s on 8 vCPUs (AMD EPYC).", "search for a reaction's path, with the learned potential OrbMol-v2, 2 runs (10 atoms): 190 to 289 s each on 16 vCPUs (AMD EPYC).", "ωB97X-D3(BJ) saddle search and vibrations, and single points in four functionals, in PySCF (10 atoms): 1,430 s on 8 vCPUs (AMD EPYC).", "CCSD(T) in a triple-zeta basis, and MP2 in that and a quadruple-zeta one, in PySCF, 3 runs (8 to 10 atoms): 1,254 to 1,477 s each on 16 vCPUs (AMD EPYC).", "CCSD(T) in a triple-zeta basis, and MP2 in that and a quadruple-zeta one, in PySCF (2 atoms): 4 s on 4 vCPUs (AMD EPYC)."]}